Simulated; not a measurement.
{"formula": "SrReON2", "space_group": "P1", "property": "orbital make-up of the electronic states", "method": {"name": "r²SCAN, with Löwdin's projections of the states", "program": "our DFT code", "known_error": "In our tests on 61 crystals, our DFT code and VASP agreed within 0.05 eV on a centre and 1 point on a share nine times in ten, but another choice of orbitals often changes a share by 10 to 60% of itself, and typically moves a centre by 0.1 eV, or by 0.3 for an early metal's d and 0.7 for a metal's p."}, "notes": ["Our DFT code projects the states on free atoms' orbitals, made orthogonal by Löwdin's method, and our own script averages over energy, so counts and shares are approximate.", "A shell's centre is the mean energy of the middle 80% of its filled states, over all its element's atoms, and its marks are the means around their 10% and 90% points. Its count includes its share of the bonds, so a formally empty shell has one too.", "What a shell has below the lowest energy that is counted, as in the 2s bands of N, O and F, is left out, so its count can be short.", "Energies are from the Fermi level, and states are counted down to −12 eV. A shell may have gaps between its marks, so its centre is a mean and needn't be a level. Weight in a distant band can pull a mark far out, and the centre too.", "Densities of states are of both spins, and are converged to about 5%, except beside narrow peaks and in dips. Those at the Fermi level are averaged over about 0.1 eV, so beside a steep edge they take in its tail.", "The rest of the states lies in shells that aren't named, such as most elements' outer s, or in no orbital, as between the atoms. Most metals' empty p shells aren't projected on, so their neighbours' counts and shares take in part of that weight.", "The empty d shell of Sr is projected on for the shares, and not for the counts.", "The d shell of Sr is wide enough to take in part of the neighbours' states, so its weight at the Fermi level can be too high.", "These states are calculated without spin–orbit coupling, which would split Re 5d."], "structure": {"cell": {"a": 5.584, "b": 5.576, "c": 9.637, "alpha": 73.32, "beta": 73.24, "gamma": 60.15}, "sites": [["Sr", "1a", 0, 0, 0], ["Sr", "1a", 0.2244, 0.255, 0.2505], ["Sr", "1a", 0.4667, 0.5265, 0.4846], ["Sr", "1a", 0.7443, 0.7691, 0.7362], ["Re", "1a", 0.1083, 0.1317, 0.6399], ["Re", "1a", 0.3646, 0.4035, 0.8615], ["Re", "1a", 0.6401, 0.6092, 0.1059], ["Re", "1a", 0.8216, 0.9059, 0.362], ["O", "1a", 0.0027, 1.0065, 0.4887], ["O", "1a", 0.0057, 0.5107, 0.4865], ["O", "1a", 0.24, 0.7722, 0.2408], ["O", "1a", 0.4961, 0.0043, 0.9908], ["N", "1a", 0.2317, 0.7703, 0.746], ["N", "1a", 0.2361, 0.2654, 0.7429], ["N", "1a", 0.4961, 0.5091, 0.9911], ["N", "1a", 0.5005, 1.0031, 0.4958], ["N", "1a", 0.7375, 0.27, 0.7379], ["N", "1a", 0.7333, 0.2592, 0.2436], ["N", "1a", 0.7439, 0.7596, 0.2435], ["N", "1a", 0.9925, 0.5073, 0.9946]], "relaxed_in": "r²SCAN", "starting_structure": "a guess, made by putting other elements into another crystal's structure, and relaxing or resizing it with learned potentials"}, "values": {"filled_shells": {"Re 5d": {"electrons_per_atom": 4.5, "centre_eV": -5.56, "lower_mark_eV": -7.7, "upper_mark_eV": -1.5}, "O 2p": {"electrons_per_atom": 5.1, "centre_eV": -4.21, "lower_mark_eV": -7.1, "upper_mark_eV": -2.3}, "N 2p": {"electrons_per_atom": 4.1, "centre_eV": -4.46, "lower_mark_eV": -7.4, "upper_mark_eV": -1.6}}, "states_at_the_fermi_level_per_eV_per_atom": 0.17, "mean_states_per_eV_per_atom_in_ranges_from_the_fermi_level": {"−1.5 to 0 eV": 0.17, "−0.3 to 0 eV": 0.14, "0 to 0.3 eV": 0.21, "0 to 1.5 eV": 0.27}, "shares_at_the_fermi_level_percent": {"Re 5d": 54, "N 2p": 30, "O 2p": 8, "Sr 4d": 4, "the rest": 4}, "states_at_the_fermi_level_per_eV_per_atom_of_its_element": {"Sr 4d": 0.034, "Re 5d": 0.45, "O 2p": 0.065, "N 2p": 0.13}}, "ground_state": {"method": "r²SCAN", "program": "our DFT code", "energy_above_hull_meV_per_atom": 31, "magnetic_order": "none"}, "notes_on_the_results": {"notes": ["Within 1.5 eV of the Fermi level the density of states, per eV and atom and averaged over about 0.1 eV, is highest (0.42) at the upper end of that range. Within 1.5 eV of the Fermi level it is lowest (0.11) at −0.45 eV."]}, "run_times": {"this_property": ["Our DFT code, r²SCAN single point with density of states, 2 runs (20 atoms, 256 k-points, 1,568-point k-mesh for the density of states): 6.6 to 10 min each on 16 vCPUs (Intel Xeon).", "Of these, the runs added for the analysis of the shells (methods run: r²SCAN) used 2.7 vCPU-hours.", "Of these, the runs added for the analysis of the Fermi level (methods run: r²SCAN) used 1.8 vCPU-hours.", "A calculation may also rest on runs that weren't added for it."]}}